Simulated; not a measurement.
{"material": "amorphous Sb₁₈Si₁₁S₇₁", "family": "chalcogenide glasses", "design": {"Ge": 0, "As": 0, "Sb": 18, "Si": 11, "Ga": 0, "chalcogens": {"S": 100}}, "nominal_atomic_percent": {"Sb": 18, "Si": 11, "S": 71.0}, "method": "One small cell of this glass. Two learned potentials were used, both NEPs fitted to r²SCAN-D3. The second is the first, fitted further with 1,739 structures of Sb with S, Se or Te. The second quenched this cell from the melt, at the density of its own larger glasses. The first's quench, which is also among the runs, only gave the glass's own record its density. r²SCAN-D3 in the DFT code relaxed the atoms without spin, with the volume held, and HSE06 was run on the result. A gap lies between a cell's highest filled and lowest empty levels at Γ. The gap without tail states leaves about four orbitals per hundred atoms out of each band. The formation energy is from the elements' crystals, with no correction. The quench is many orders of magnitude faster than any real melt's, and the glass has no hydrogen or pores, so a deposited film may be denser or lighter. This composition may crystallise or unmix when it is really melted. The potentials' structures are approximate, which can leave the gaps a little too narrow, and the second's haven't been compared with measurements. No glass with Sb and without Ge was compared with measurements.", "check_against_measurements": "None of these values has been checked against measurements.", "atoms_in_the_cell": {"S": 56, "Sb": 14, "Si": 9}, "shows_crystalline_order": false, "formation_energy_ev_per_atom": -0.29, "r2scan_gap_ev": null, "r2scan_gap_without_tail_states_ev": 2.193, "hse06_gap_ev": null, "hse06_gap_without_tail_states_ev": 2.801, "relaxation": {"converged": true, "largest_force_left_ev_per_angstrom": 0.011}, "structure_from_the_learned_potential": {"cubic_cell_side_angstrom": 13.092, "positions_angstrom": {"S": [[9.282, 7.144, 0.566], [3.384, 2.372, 9.615], [8.066, 3.152, 8.63], [11.719, 4.869, 12.168], [3.364, 0.309, 9.519], [9.975, 6.07, 9.388], [4.514, 11.853, 6.732], [0.302, 8.662, 0.923], [6.256, 4.247, 1.742], [7.552, 0.707, 6.084], [8.263, 6.968, 4.01], [0.506, 8.485, 4.895], [8.546, 3.765, 5.244], [9.884, 11.869, 10.813], [11.108, 1.083, 5.091], [1.403, 12.931, 9.023], [4.517, 1.883, 3.62], [5.973, 11.965, 3.324], [5.005, 1.913, 12.515], [10.074, 3.805, 1.897], [7.497, 10.376, 12.469], [8.015, 12.172, 11.548], [2.022, 0.657, 5.385], [5.919, 0.559, 0.667], [4.567, 9.804, 10.768], [7.169, 7.372, 10.897], [0.297, 5.046, 4.687], [1.419, 2.886, 9.867], [3.266, 4.866, 3.008], [1.668, 7.181, 1.269], [0.505, 6.036, 7.727], [8.885, 9.219, 8.479], [7.09, 6.479, 7.496], [4.036, 8.828, 12.505], [3.316, 2.678, 0.347], [1.806, 5.996, 12.679], [3.475, 6.645, 5.89], [11.273, 8.596, 11.198], [10.694, 9.226, 3.032], [11.172, 10.804, 6.03], [3.349, 6.283, 9.633], [9.379, 12.016, 3.273], [5.353, 3.393, 6.757], [7.103, 10.234, 8.865], [10.838, 7.293, 5.985], [10.979, 1.058, 13.029], [11.396, 7.572, 9.445], [0.157, 11.62, 11.874], [1.81, 9.222, 8.136], [12.892, 1.658, 0.314], [3.077, 10.21, 4.258], [12.894, 11.683, 3.199], [5.134, 7.65, 2.31], [0.549, 1.635, 8.505], [2.794, 12.466, 1.793], [6.363, 9.362, 5.278]], "Sb": [[1.128, 0.676, 3.123], [9.364, 4.83, 12.828], [5.533, 5.678, 3.704], [12.488, 3.981, 1.219], [7.127, 8.917, 2.979], [3.867, 8.049, 7.947], [2.072, 4.677, 6.385], [0.573, 9.209, 11.591], [6.073, 4.612, 8.763], [11.089, 11.65, 13.004], [4.191, 6.383, 11.955], [8.826, 1.459, 4.121], [10.358, 6.768, 2.733], [2.132, 11.353, 6.226]], "Si": [[8.245, 7.28, 9.063], [11.162, 12.173, 4.368], [12.872, 6.727, 5.868], [4.95, 10.911, 4.881], [4.357, 3.328, 2.07], [6.664, 9.425, 10.77], [4.626, 0.209, 2.359], [11.536, 9.028, 4.937], [7.391, 2.736, 6.659]]}}, "structure_relaxed_by_dft": {"cubic_cell_side_angstrom": 13.092, "positions_angstrom": {"S": [[9.267, 6.551, 0.6], [3.095, 1.889, 8.732], [8.189, 2.94, 8.726], [12.164, 4.68, 12.16], [2.339, 0.114, 9.307], [9.987, 6.183, 9.716], [4.824, 12.029, 6.515], [0.807, 9.066, 1.046], [6.294, 3.951, 2.224], [7.693, 0.719, 5.902], [8.147, 6.696, 3.969], [0.341, 8.559, 4.892], [9.008, 3.78, 5.413], [9.932, 12.285, 10.605], [11.209, 1.055, 4.702], [0.197, 0.626, 9.396], [3.967, 1.592, 3.475], [5.926, 11.808, 3.041], [3.717, 1.313, 12.581], [10.608, 3.386, 1.844], [7.727, 10.598, 12.355], [8.204, 12.509, 11.682], [1.116, 12.793, 5.769], [5.361, 0.5, 0.396], [4.548, 10.138, 10.727], [7.036, 7.658, 11.009], [0.186, 5.106, 4.86], [1.904, 3.2, 9.846], [3.185, 4.813, 3.235], [1.33, 7.089, 1.512], [0.401, 6.342, 7.899], [9.049, 9.319, 8.752], [7.131, 6.477, 7.695], [4.13, 9.286, 12.561], [3.437, 3.257, 0.255], [1.851, 6.258, 12.823], [3.484, 6.689, 6.179], [11.353, 8.535, 11.672], [10.567, 8.921, 2.84], [10.821, 10.886, 5.685], [3.281, 6.649, 9.857], [9.191, 12.188, 2.793], [5.647, 3.445, 6.653], [7.185, 10.308, 8.721], [10.679, 7.377, 6.062], [11.658, 1.096, 12.5], [11.299, 7.782, 9.75], [0.455, 11.422, 11.675], [2.0, 9.675, 8.09], [0.325, 1.499, 0.394], [3.402, 9.767, 4.482], [12.567, 11.566, 2.709], [5.13, 7.63, 2.359], [0.215, 2.522, 8.785], [2.56, 12.003, 1.888], [6.849, 9.482, 5.198]], "Sb": [[0.971, 0.33, 3.138], [9.821, 4.324, 12.798], [5.507, 5.699, 3.864], [12.971, 3.829, 1.217], [7.316, 8.736, 2.849], [4.091, 8.142, 8.077], [1.89, 4.84, 6.644], [0.719, 8.986, 11.704], [6.232, 4.388, 8.806], [11.312, 11.739, 12.644], [4.261, 6.8, 12.151], [8.893, 1.589, 3.898], [10.311, 6.442, 2.8], [2.6, 11.104, 6.295]], "Si": [[8.254, 7.39, 9.223], [10.901, 12.181, 3.931], [12.736, 6.832, 5.974], [5.264, 10.799, 4.799], [4.276, 3.328, 2.244], [6.665, 9.762, 10.706], [4.367, 13.002, 2.219], [11.338, 9.032, 4.832], [7.711, 2.709, 6.626]]}}, "notes_on_the_results": {"why_null": "Values of r2scan_gap_ev and hse06_gap_ev that aren't known to be sound are left out."}, "run_times": ["the first learned potential's quench at 0.5 K/ps in LAMMPS, 4 melts to a run, 4 runs (400 atoms): 5,468 to 6,046 s each on 4 vCPUs (AMD EPYC).", "the second learned potential's quench at 0.5 K/ps in LAMMPS, 16 melts to a run: 6,981 s on 16 vCPUs (AMD EPYC).", "the second learned potential's quench of small cells in LAMMPS, 6 cells to a run: 140 s on 8 vCPUs (AMD EPYC).", "r²SCAN-D3 relaxation of the atoms in the DFT code, 6 cells to a run: 800 s on 16 vCPUs (Intel Xeon).", "HSE06 single point, 6 cells to a run: 104 s on 16 vCPUs (Intel Xeon).", "r²SCAN-D3 single point, 6 cells to a run: 271 s on 16 vCPUs (Intel Xeon)."]}